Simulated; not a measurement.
{"material": "amorphous Si₄₂Mg₃₂Ta₂₆ oxide", "family": "silicate, aluminate and oxynitride glasses", "design": {"Al": 0, "Mg": 32, "Sr": 0, "La": 0, "Y": 0, "Sc": 0, "Ta": 26, "Ti": 0, "nitrogen": 0}, "nominal_atomic_percent": {"Si": 14.95, "Mg": 11.39, "Ta": 9.25, "O": 64.41}, "method": "One small cell of this glass, which a learned potential quenched from the melt. r²SCAN in the DFT code relaxed the atoms without spin, in a cell whose volume the potential had set, and HSE06 was run on the result. A gap lies between a cell's highest filled and lowest empty levels at Γ, so tail and defect states count. The formation energy is from the elements' crystals and O₂ and N₂ molecules, with no correction. The quench is many orders of magnitude faster than any real melt's, and the glass has no hydrogen or pores, so a deposited film may be denser or lighter. This composition may crystallise or unmix when it is really melted.", "check_against_measurements": "None of these values has been checked against measurements.", "atoms_in_the_cell": {"Mg": 9, "O": 53, "Si": 12, "Ta": 8}, "shows_crystalline_order": false, "formation_energy_ev_per_atom": -2.916, "r2scan_gap_ev": 3.798, "hse06_gap_ev": 4.946, "relaxation": {"converged": true, "steps": 15, "energy_change_ev": -0.265, "largest_force_left_ev_per_angstrom": 0.037}, "structure_from_the_learned_potential": {"cubic_cell_side_angstrom": 10.393, "positions_angstrom": {"Mg": [[9.356, 4.731, 3.443], [1.356, 6.649, 9.333], [3.733, 7.977, 0.829], [3.562, 5.911, 5.688], [7.01, 8.431, 5.129], [5.933, 9.859, 0.286], [4.302, 5.217, 9.835], [9.975, 9.542, 5.925], [1.419, 4.74, 1.711]], "O": [[9.804, 0.484, 8.062], [5.113, 6.44, 6.965], [3.377, 5.334, 1.278], [2.09, 2.796, 1.219], [5.83, 9.068, 7.006], [4.451, 9.61, 1.728], [10.175, 8.247, 2.238], [3.671, 9.756, 4.383], [0.528, 5.889, 3.058], [3.072, 4.381, 6.672], [1.081, 3.044, 7.954], [3.196, 3.628, 9.274], [4.997, 8.386, 9.645], [3.272, 6.634, 8.924], [7.569, 9.942, 8.915], [9.283, 0.763, 2.496], [9.357, 8.477, 7.51], [5.468, 6.615, 1.708], [2.838, 1.063, 9.794], [3.155, 7.823, 6.113], [1.231, 10.343, 1.54], [7.569, 2.226, 4.571], [10.05, 7.653, 4.941], [0.286, 5.319, 0.025], [8.582, 5.634, 8.18], [8.887, 2.618, 6.85], [0.001, 3.286, 2.57], [5.416, 4.007, 2.521], [3.153, 9.578, 7.99], [10.232, 1.773, 10.308], [8.601, 3.46, 9.495], [3.381, 1.822, 7.384], [7.569, 7.249, 3.599], [1.952, 7.998, 3.769], [7.24, 9.076, 1.513], [9.936, 9.193, 10.123], [1.383, 9.87, 5.628], [4.693, 2.463, 0.606], [8.372, 9.952, 4.899], [6.128, 5.18, 9.183], [9.426, 5.012, 5.395], [0.722, 6.354, 7.532], [6.608, 3.841, 6.494], [4.052, 5.795, 3.883], [8.261, 5.222, 1.689], [1.773, 7.972, 0.429], [4.399, 1.522, 3.083], [7.566, 6.875, 6.341], [6.754, 1.178, 6.845], [6.714, 1.611, 2.01], [8.163, 7.043, 10.383], [5.242, 0.563, 8.844], [6.079, 9.972, 3.834]], "Si": [[3.175, 2.479, 0.092], [0.596, 8.941, 0.973], [0.459, 7.422, 3.507], [7.445, 2.479, 6.171], [2.69, 3.28, 7.68], [5.331, 2.448, 2.11], [2.484, 8.9, 5.052], [4.543, 5.41, 2.458], [9.18, 9.507, 8.73], [4.586, 10.274, 3.193], [3.625, 0.636, 8.443], [6.394, 10.349, 7.81]], "Ta": [[0.361, 1.678, 1.659], [8.824, 5.247, 10.219], [4.224, 7.961, 7.938], [9.835, 2.361, 8.478], [7.704, 0.654, 3.49], [9.579, 6.442, 6.529], [6.715, 5.484, 7.435], [7.323, 7.249, 1.79]]}}, "structure_relaxed_by_dft": {"cubic_cell_side_angstrom": 10.393, "positions_angstrom": {"Mg": [[9.313, 4.772, 3.416], [1.374, 6.727, 9.302], [3.732, 8.067, 0.714], [3.609, 5.932, 5.677], [6.961, 8.296, 5.099], [6.02, 9.983, 0.422], [4.363, 5.193, 9.884], [9.918, 9.511, 5.971], [1.389, 4.754, 1.721]], "O": [[9.759, 0.476, 8.047], [5.107, 6.379, 7.066], [3.418, 5.276, 1.345], [2.029, 2.827, 1.172], [5.89, 9.045, 7.07], [4.436, 9.619, 1.736], [10.207, 8.306, 2.291], [3.512, 9.861, 4.365], [0.491, 5.915, 3.048], [3.041, 4.391, 6.625], [1.066, 3.059, 7.936], [3.185, 3.654, 9.235], [5.13, 8.477, 9.652], [3.347, 6.724, 9.088], [7.551, 9.978, 9.038], [9.248, 0.832, 2.452], [9.27, 8.469, 7.571], [5.521, 6.591, 1.631], [2.86, 1.087, 9.795], [3.271, 7.866, 6.154], [1.237, 0.01, 1.587], [7.503, 2.035, 4.485], [10.031, 7.654, 4.973], [0.253, 5.417, 0.015], [8.548, 5.651, 8.147], [8.93, 2.595, 6.719], [10.338, 3.352, 2.462], [5.495, 3.984, 2.546], [3.191, 9.563, 8.052], [10.194, 1.75, 10.252], [8.65, 3.483, 9.399], [3.335, 1.817, 7.354], [7.643, 7.09, 3.545], [1.948, 7.937, 3.893], [7.308, 9.15, 1.743], [9.927, 9.24, 10.173], [1.344, 9.792, 5.787], [4.653, 2.586, 0.614], [8.348, 9.8, 4.789], [6.197, 5.132, 9.188], [9.501, 5.002, 5.388], [0.693, 6.361, 7.526], [6.633, 3.751, 6.436], [4.238, 5.881, 3.905], [8.228, 5.231, 1.632], [1.76, 8.037, 0.437], [4.365, 1.546, 3.075], [7.509, 6.782, 6.272], [6.867, 1.091, 6.848], [6.602, 1.447, 1.886], [8.182, 7.092, 10.363], [5.243, 0.627, 8.816], [5.965, 9.903, 3.892]], "Si": [[3.146, 2.525, 0.073], [0.606, 9.005, 1.024], [0.454, 7.432, 3.549], [7.46, 2.388, 6.074], [2.674, 3.29, 7.643], [5.324, 2.432, 2.1], [2.463, 8.906, 5.133], [4.621, 5.4, 2.47], [9.154, 9.517, 8.78], [4.508, 10.293, 3.212], [3.622, 0.651, 8.435], [6.419, 10.344, 7.877]], "Ta": [[0.307, 1.725, 1.595], [8.807, 5.288, 10.203], [4.316, 7.974, 7.986], [9.804, 2.371, 8.394], [7.662, 0.422, 3.378], [9.563, 6.434, 6.503], [6.729, 5.399, 7.413], [7.339, 7.253, 1.772]]}}, "run_times": ["a learned potential's quench at 7 K/ps in LAMMPS, 4 melts to a run, 4 runs (396 to 400 atoms): 4,002 to 4,063 s each on 4 vCPUs (AMD EPYC).", "a learned potential's quench of 6 small cells in LAMMPS (82 atoms): 233 s on 4 vCPUs (AMD EPYC).", "r²SCAN relaxation, 6 runs (80 to 82 atoms): 35 to 216 s each on 16 vCPUs (AMD EPYC, Intel Xeon).", "r²SCAN single point, 6 runs (80 to 82 atoms): 6 to 12 s each on 16 vCPUs (AMD EPYC, Intel Xeon).", "HSE06 single point, 6 runs (80 to 82 atoms): 13 to 21 s each on 16 vCPUs (AMD EPYC)."]}